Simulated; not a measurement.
{"series": "Adsorption of PH3 on F-ended (0001) faces of semiconductors", "what_changes": "the compound", "about": "These values are gathered from the members' own records, and the series may have further members that aren't given here. A pair of members is compared in the methods that have both. The methods disagree on it if two put it in opposite orders, each by more than any stated margin, and it's otherwise too close to tell if one is within that margin. Signs are counted likewise. A percentage is null where the mean size is within the margin. Agreement between methods doesn't show that they're right.", "quantities": [{"quantity": "adsorption energy, in eV", "methods_and_checks": ["Plane-wave PAW DFT, with one adsorbate in a periodic slab's cell. A learned potential proposed the poses, r²SCAN+rVV10 relaxed the best, and the other functionals took its lowest structure, which they relaxed again on metals and left as it was elsewhere, so another form may be lower in them. Each value is for the lowest structure found in which the adsorbate stays whole, counted from the clean slab and the free adsorbate, and is negative for binding. A member that reacted in every start, or in effect in its lowest structure, is missing. Reactions weren't searched for and no barrier was calculated, so a member with no remark on a lower product may be only metastable too. Members can also differ in their cell, as each one's coverage shows, and unlike surfaces in their slab's thickness and in how fully they're ended."], "members": [{"member": "AlN(0001), with three F for every four top Al atoms", "note": "1.0 per nm²; P bonded to the surface's Al at 2.45 Å, with 4 Al–F bonds of the slab opened; its class is unchecked against measurements", "r²SCAN+rVV10": -1.84, "rev-vdW-DF2": -1.6, "RPBE-D3": -1.76, "HSE06-D3": -2.0, "ωB97M-V": -1.67}, {"member": "GaN(0001), with three F for every four top Ga atoms", "note": "1.0 per nm²; P bonded to the surface's Ga at 2.38 Å, with 7 Ga–F bonds of the slab opened; its class is unchecked against measurements", "r²SCAN+rVV10": -1.79, "rev-vdW-DF2": -1.6, "RPBE-D3": -1.76, "HSE06-D3": -2.01, "ωB97M-V": -1.71}, {"member": "fluorinated wurtzite ZnO(0001), with 5.6 bridging F per nm²", "note": "0.9 per nm²; P bonded to the surface's Zn at 2.38 Å, with 1 Zn–F bond of the slab opened; its class is unchecked against measurements", "r²SCAN+rVV10": -0.91, "rev-vdW-DF2": -0.83, "RPBE-D3": -0.9, "HSE06-D3": -0.94, "ωB97M-V": -0.81}], "agreement": {"margin": 0.05, "all methods": {"on_each_member's_sign": {"agree": 3, "disagree": 0}, "on_each_pair's_order": {"agree": 2, "disagree": 0, "too_close_to_tell": 1}}, "rev-vdW-DF2 against r²SCAN+rVV10": {"on_each_member's_sign": {"agree": 3, "disagree": 0}, "on_each_pair's_order": {"agree": 2, "disagree": 0, "too_close_to_tell": 1}, "mean_difference": 0.17, "mean_absolute_difference_as_percent_of_the_mean_size": 11.2, "mean_absolute_difference_in_changes_between_members_as_percent_of_their_mean_size": 17.2}, "RPBE-D3 against r²SCAN+rVV10": {"on_each_member's_sign": {"agree": 3, "disagree": 0}, "on_each_pair's_order": {"agree": 2, "disagree": 0, "too_close_to_tell": 1}, "mean_difference": 0.04, "mean_absolute_difference_as_percent_of_the_mean_size": 2.6, "mean_absolute_difference_in_changes_between_members_as_percent_of_their_mean_size": 7.5}, "HSE06-D3 against r²SCAN+rVV10": {"on_each_member's_sign": {"agree": 3, "disagree": 0}, "on_each_pair's_order": {"agree": 2, "disagree": 0, "too_close_to_tell": 1}, "mean_difference": -0.137, "mean_absolute_difference_as_percent_of_the_mean_size": 9.0, "mean_absolute_difference_in_changes_between_members_as_percent_of_their_mean_size": 20.4}, "ωB97M-V against r²SCAN+rVV10": {"on_each_member's_sign": {"agree": 3, "disagree": 0}, "on_each_pair's_order": {"agree": 2, "disagree": 0, "too_close_to_tell": 1}, "mean_difference": 0.117, "mean_absolute_difference_as_percent_of_the_mean_size": 7.7, "mean_absolute_difference_in_changes_between_members_as_percent_of_their_mean_size": 9.7}}}]}